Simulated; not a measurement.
{"material": "amorphous Ge₂₅Si₆Se₆₉", "family": "chalcogenide glasses", "design": {"Ge": 25, "As": 0, "Sb": 0, "Si": 6, "Ga": 0, "chalcogens": {"Se": 100}}, "nominal_atomic_percent": {"Ge": 25, "Si": 6, "Se": 69.0}, "method": "One small cell of this glass, which a learned potential quenched from the melt. r²SCAN-D3 in the DFT code relaxed the atoms without spin, in a cell whose volume the potential had set, and HSE06 was run on the result. A gap lies between a cell's highest filled and lowest empty levels at Γ. The gap without tail states leaves about four orbitals per hundred atoms out of each band. The formation energy is from the elements' crystals, with no correction. The quench is many orders of magnitude faster than any real melt's, and the glass has no hydrogen or pores, so a deposited film may be denser or lighter. This composition may crystallise or unmix when it is really melted. In tests r²SCAN-D3 lowered the potential's resting cells by 20 to 75 meV/atom, so the potential's structures are approximate.", "check_against_measurements": "None of these values has been checked against measurements.", "atoms_in_the_cell": {"Ge": 20, "Se": 55, "Si": 5}, "shows_crystalline_order": false, "formation_energy_ev_per_atom": -0.218, "r2scan_gap_ev": 1.034, "r2scan_gap_without_tail_states_ev": 1.748, "hse06_gap_ev": 1.561, "hse06_gap_without_tail_states_ev": 2.31, "relaxation": {"converged": true, "steps": 15, "energy_change_ev": -2.165, "largest_force_left_ev_per_angstrom": 0.051}, "structure_from_the_learned_potential": {"cubic_cell_side_angstrom": 13.833, "positions_angstrom": {"Ge": [[10.754, 3.44, 5.763], [9.545, 1.536, 13.425], [11.021, 12.014, 13.082], [3.196, 10.284, 5.319], [3.362, 4.749, 6.124], [8.204, 7.121, 2.551], [7.086, 11.327, 7.32], [8.798, 0.997, 7.632], [3.067, 8.013, 7.909], [1.413, 5.361, 13.588], [5.068, 0.385, 1.564], [0.609, 2.418, 5.412], [12.151, 0.329, 6.163], [10.397, 10.961, 7.509], [9.451, 2.843, 10.123], [12.475, 3.666, 11.866], [7.39, 3.32, 2.073], [3.137, 13.346, 12.421], [2.151, 2.913, 11.927], [9.79, 9.641, 1.507]], "Se": [[6.704, 13.781, 7.451], [7.226, 3.265, 4.451], [0.307, 2.569, 10.524], [9.906, 0.915, 5.42], [0.192, 4.257, 3.973], [2.797, 2.434, 6.304], [8.939, 13.135, 12.839], [1.388, 9.72, 8.079], [3.729, 10.518, 3.042], [12.478, 12.248, 11.188], [10.832, 8.262, 9.879], [8.208, 3.263, 8.132], [2.41, 8.767, 13.367], [6.124, 5.188, 10.327], [3.723, 12.473, 6.081], [5.491, 4.983, 7.092], [5.066, 12.63, 13.611], [1.099, 13.438, 13.672], [7.427, 8.451, 11.588], [0.942, 9.767, 5.763], [7.458, 6.971, 4.809], [5.01, 5.259, 12.4], [3.866, 1.459, 11.255], [12.354, 12.337, 7.638], [7.474, 7.868, 8.109], [8.854, 11.229, 9.429], [5.486, 2.593, 0.876], [3.998, 5.345, 3.892], [6.356, 13.261, 3.33], [11.3, 8.749, 7.624], [2.77, 5.293, 11.49], [11.825, 3.566, 3.522], [10.514, 9.699, 13.084], [10.398, 11.625, 2.717], [12.074, 12.58, 1.306], [0.001, 0.307, 4.491], [11.902, 1.849, 13.29], [10.226, 0.676, 9.538], [10.998, 4.6, 10.275], [2.403, 11.645, 10.912], [8.956, 11.192, 5.684], [1.816, 6.028, 7.396], [9.218, 1.835, 1.93], [12.766, 2.488, 7.207], [7.46, 9.232, 1.702], [0.227, 9.686, 13.337], [10.538, 7.607, 2.496], [12.982, 5.72, 13.029], [2.996, 0.361, 2.767], [7.529, 5.443, 1.004], [4.607, 8.62, 6.212], [8.144, 2.942, 12.114], [4.071, 8.291, 10.061], [2.246, 7.07, 1.166], [1.761, 3.122, 0.422]], "Si": [[8.652, 8.938, 9.75], [6.047, 5.172, 4.889], [0.586, 11.71, 12.272], [4.218, 12.604, 3.86], [6.185, 7.452, 9.96]]}}, "structure_relaxed_by_dft": {"cubic_cell_side_angstrom": 13.833, "positions_angstrom": {"Ge": [[10.727, 3.727, 5.344], [9.558, 1.48, 13.453], [11.108, 11.914, 13.253], [3.323, 10.201, 5.089], [3.302, 4.858, 6.114], [8.33, 7.019, 2.773], [6.948, 11.362, 7.387], [8.877, 1.117, 7.558], [3.096, 8.137, 7.788], [1.17, 5.325, 0.054], [5.238, 0.352, 1.369], [0.422, 2.771, 5.231], [12.379, 0.607, 6.921], [10.316, 10.693, 7.275], [9.466, 2.759, 10.131], [12.384, 3.698, 11.926], [7.344, 3.239, 2.12], [3.18, 13.267, 12.448], [2.064, 2.905, 12.16], [9.866, 9.537, 1.789]], "Se": [[6.838, 0.018, 7.459], [6.854, 2.961, 4.411], [0.33, 2.851, 10.583], [10.219, 0.973, 5.609], [0.272, 4.343, 3.429], [2.605, 2.627, 6.165], [9.052, 13.035, 12.96], [1.428, 9.85, 7.823], [3.836, 10.464, 2.811], [12.451, 12.14, 11.283], [10.823, 8.331, 10.011], [8.292, 3.375, 8.198], [2.382, 8.522, 13.22], [5.992, 5.365, 10.782], [3.983, 12.372, 5.834], [5.443, 4.852, 7.125], [5.185, 12.542, 13.447], [1.329, 12.933, 0.077], [7.247, 8.815, 11.683], [1.051, 9.739, 5.518], [7.701, 6.617, 5.004], [4.775, 5.662, 12.739], [3.863, 1.561, 11.549], [12.289, 11.853, 7.224], [7.485, 7.675, 8.357], [8.866, 11.178, 9.243], [5.64, 2.55, 0.617], [4.051, 5.5, 3.913], [6.567, 13.122, 3.016], [10.88, 8.35, 7.663], [2.586, 5.319, 11.785], [11.843, 3.761, 3.076], [10.499, 9.622, 13.331], [10.45, 11.604, 2.859], [12.198, 12.395, 1.471], [13.73, 0.56, 4.755], [11.899, 1.751, 13.177], [10.288, 0.658, 9.48], [10.927, 4.599, 10.349], [2.354, 11.932, 10.675], [8.686, 10.846, 5.61], [1.806, 6.185, 7.362], [9.235, 1.845, 1.964], [12.722, 3.758, 6.762], [7.533, 9.136, 2.04], [0.267, 9.368, 12.529], [10.66, 7.472, 2.693], [12.823, 5.717, 13.137], [3.237, 0.423, 2.643], [7.53, 5.436, 1.186], [4.706, 8.58, 6.129], [8.089, 2.704, 12.077], [3.995, 8.497, 9.984], [1.944, 7.23, 1.279], [1.504, 3.046, 0.638]], "Si": [[8.633, 8.96, 9.862], [6.056, 5.038, 4.931], [0.648, 11.592, 12.171], [4.411, 12.552, 3.612], [6.072, 7.587, 10.14]]}}, "run_times": ["a learned potential's quench at 0.5 K/ps in LAMMPS, 4 melts to a run, 4 runs (400 atoms): 5,611 to 8,355 s each on 4 vCPUs (AMD EPYC).", "a learned potential's quench of 6 small cells in LAMMPS (80 atoms): 217 s on 4 vCPUs (AMD EPYC).", "r²SCAN-D3 relaxation, 6 runs (79 to 81 atoms): 85 to 638 s each on 16 vCPUs (AMD EPYC, Intel Xeon).", "r²SCAN-D3 single point, 6 runs (79 to 81 atoms): 10 to 27 s each on 16 vCPUs (AMD EPYC, Intel Xeon).", "HSE06 single point, 6 runs (79 to 81 atoms): 30 to 48 s each on 16 vCPUs (AMD EPYC, Intel Xeon)."]}